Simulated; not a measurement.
{"film": "amorphous SnO₂", "defect": "an oxygen vacancy", "series": "Oxygen vacancies in amorphous SnO₂, from site to site", "method": "Plane-wave PAW DFT in our DFT code, at the one k-point (¼, ¼, ¼) and at the film's own fixed lattice. r²SCAN found the structures, with the middle of a smooth cutoff at 330 eV in the searches and then at 540 eV. HSE06, DD-PBE0 and HISS are single points at those structures, at 510 eV. DD-PBE0 has 1/ε∞ = 0.259 of exact exchange, by the film's calculated ε∞, and HISS is a double range-separated hybrid. An even number of electrons was relaxed without spin, and then tested for a lower magnetic state in r²SCAN, but in the hybrids only at saddles with a narrow gap. \"HSE06, relaxed\" is no single point, but has each structure converged again in HSE06. At each charge DFT relaxed starting structures about the site, and for a full shell that stayed there a learned potential proposed more. The lowest form at the site was taken, which needn't be the lowest in the cell. Where hops were searched, it then settled, step by step, into any lower minimum that it reaches with its electrons kept, either over less than 0.2 eV or, if that minimum is no hop away, by a way no higher than its lowest hop. Values are for the settled form unless they say otherwise. A vacancy lies at that O site of the perfect film which is left over when all O are matched to those by the least movement, so it can move while trapped electrons stay on some of the same metals. An ionised one often settles at another site, and its main level then includes that move. Annealing, which wasn't done, would let an ionised one find lower sites and the glass close up further about it, and so raise its levels. Where no other start held two electrons, some moved metals or an O by 1 to 3 Å to make room for them, and how fast such a form arises is unknown. A hop moves an O or H by over 1.5 Å to another site, or changes what an H is bonded to. It keeps any trapped electrons at every minimum and saddle on its way, and in r²SCAN has a barrier back of at least 0.15 eV. Its barrier is r²SCAN's highest saddle over the start, with no zero-point energy or correction for images. Where it has several, those within 0.1 eV of that one were tested too, and some lower ones, as where its prefactor is large. Its rate adds the waiting time over any of them that lengthens the wait by a quarter or more in some method. An untested one may still be the slowest. A rate is along that one way, and counts no time in any minimum but the start. A hop's end may fall further. A single hop may be undone, so these aren't the activation energies of diffusion. Climbing-image nudged elastic bands (NEBs) ran towards the likeliest neighbouring minima. A saddle was sought at each hump, and any that converged was relaxed down both sides, until saddles, or NEBs with no hump, joined the two ends, or a few rounds had run. The lowest hops found are given, with each sort of end in turn. Rates are from harmonic transition-state theory with quantum modes and no thermal expansion, times Skodje and Truhlar's tunnelling factor for a parabolic barrier. A prefactor is one saddle's rate divided by exp(−barrier/kT), so it includes the zero-point energy, which the barrier leaves out. Every method's rate has r²SCAN's prefactor, in which any other mode within 15 cm⁻¹ of zero counts as 15. The modes are the whole cell's, at the lower cutoff. Structures and charges are r²SCAN's. A metal counts as bonded to O and to H within 2.6 and 2.35 Å for Sn. A bond to O is broken or made if it passes that by 0.15 Å on both sides. Coordinates are in Å from the O, the vacant site, the H or the middle of two H.", "film's_making": "The film is modelled by 6 cubic and periodic cells of 156 atoms, with no surface and no hydrogen of their own. They're fully oxidised (Sn at +4), so no cation dopes them, and they have no carriers. A learned potential cooled each from a melt, at 30 K/ps from 1,900 to 700 K, at no pressure. r²SCAN relaxed the cells to zero pressure, though a cube keeps a shear stress, mostly of 1 to 2 GPa, and aged them: it put a vacancy (neutral, and +2) or a proton at each O, or a hydride beside each metal atom, relaxed, undid that and relaxed again, and kept forms that were over 0.04 eV lower with no O–O or metal–metal bond. A wider search can still find lower ones. A sputtered or ALD film isn't made so, and its structure may differ.", "known_errors": "A random sample of defects was repeated, across some tens of amorphous oxides of In or Sn with various other cations. At the same structures, 55 r²SCAN barriers differed in VASP by 0.04 eV (root mean square; 5% of their mean). Against the RPA at the same structures, 227 barriers differed by 14% of their mean in r²SCAN, 8% in HSE06, 7% in DD-PBE0 and 18% in HISS (root mean squares). On average r²SCAN's were 7% lower, and HISS's 7% higher. The following tests are of the same methods in amorphous In–Ga–Zn oxides, and not in this film. At 34 sites r²SCAN's search was repeated with twice the effort and another seed. Of their 50 lowest barriers, 37 stayed within 0.05 eV. The rest moved by a median of 24%, and three several-fold, mostly as the defect began in another form. At the full cutoff and with opposite finite differences, 12 hops' r²SCAN prefactors moved by 0.08 of a decade (root mean square; 20%), but the harmonic approximation itself wasn't tested. Converged again in cells eight times as large, in r²SCAN at the lower cutoff, 61 barriers moved by 0.10 eV (root mean square; 12% of their mean), and most where the defect rearranges the film widely. Nine more had saddles whose filled level lay over r²SCAN's conduction edge or within 0.3 eV of it, and at least four of those ionised. Even with their electrons kept at the defect, the nine fell by 25% on average (17% in HSE06 at those structures), and two by over 75%. ", "lab_check": "Nothing that this method gives for defects in this film has been checked against measurements. Against six measured amorphous oxides with Sn or Mg, HSE06's gaps were on average 31% too narrow, and HISS's and DD-PBE0's 12 and 15% off (root mean squares). What follows is of the same method in oxides of In, Ga and Zn alone. We found no measured barrier or rate that is known to be this defect's, so these values are unchecked. Models of films' anneals and transistors' drift that were built on like calculations have missed their tests against measurements.", "cell": {"atoms": "Sn52 O104", "side_Å": 12.75, "film's_density_g/cm³": 6.41}, "site": "cell 6, site 133 (Sn3), an O that was chosen at random, apart from its cell's others, but its defect then led to a lower form of the cell, in which it needn't be a typical one", "charges": [{"charge": "+2", "start": {"vacant_O_site_in_the_perfect_film": {"its_metals_(and_how_many_O_each_has)": "Sn at 2.00 Å (6 O), Sn at 2.05 Å (6 O), Sn at 2.16 Å (6 O)", "Bader_charge_e": -1.27, "electron's_potential_energy_over_the_mean_at_O_eV": 0.09}}, "search": "12 relaxations at neighbouring places, 14 NEBs and 13 saddles", "hops": [{"hop": "the vacancy moves", "saddles_on_the_way": 1, "film's_change": {"furthest_move": "O by 2.99 Å", "move_over_0.5_Å": "2 O and 1 Sn", "bonds_broken": "3 Sn–O", "bonds_made": "1 Sn–O"}, "saddle": {"its_unstable_mode_moves_most": "O", "moving_O's_metals": "Sn at 1.91 Å (5 O), Sn at 2.18 Å (6 O)", "atoms_within_3.5_Å_of_the_moving_O_xyz": "O 0.00 0.00 0.00; Sn 0.92 -0.22 -1.66; Sn 1.51 0.78 1.37; O 0.06 -0.06 2.55; O 2.36 1.07 -0.44; O -0.91 -0.32 -2.52; Sn -2.43 -0.60 -1.26; O 0.18 2.41 1.53; O -0.40 -2.79 0.77; O -2.96 -0.69 0.74; Sn -1.09 3.08 -0.02; O -2.33 2.05 1.26; Sn -0.46 -2.07 2.67", "imaginary_wavenumber_cm⁻¹": 72}, "end": {"metals_about_the_emptied_site": "Sn3"}, "end_over_the_start_eV": {"r²SCAN": 0.41, "HSE06": 0.34, "DD-PBE0": 0.34, "HISS": 0.32}, "barrier_eV": {"r²SCAN": 0.91, "HSE06": 0.96, "DD-PBE0": 0.97, "HISS": 1.1, "HSE06, relaxed": 0.96}, "barrier's_range_across_methods": {"eV": 0.19, "percent_of_their_mean": 19}, "zero-point_change_eV": -0.03, "rates": {"100 °C": {"prefactor_THz": 47.0, "log10_of_the_rate_per_second": {"r²SCAN": 1.3, "HSE06": 0.8, "DD-PBE0": 0.6, "HISS": -1.2, "HSE06, relaxed": 0.7}, "range_in_decades": 2.6}, "250 °C": {"prefactor_THz": 44.0, "log10_of_the_rate_per_second": {"r²SCAN": 4.8, "HSE06": 4.4, "DD-PBE0": 4.3, "HISS": 3.0, "HSE06, relaxed": 4.4}, "range_in_decades": 1.8}, "400 °C": {"prefactor_THz": 43.0, "log10_of_the_rate_per_second": {"r²SCAN": 6.8, "HSE06": 6.5, "DD-PBE0": 6.4, "HISS": 5.4, "HSE06, relaxed": 6.4}, "range_in_decades": 1.4}}, "notes": ["At the end, relaxing in HSE06 led to another structure, with a move of 1.0 Å, so that has no value."]}, {"hop": "the vacancy moves", "saddles_on_the_way": 2, "at_the_highest": "a rearrangement on the way", "film's_change": {"furthest_move": "O by 2.30 Å", "move_over_0.5_Å": "11 O and 3 Sn", "bonds_broken": "8 Sn–O", "bonds_made": "10 Sn–O"}, "saddle": {"its_unstable_mode_moves_most": "O", "moving_O's_metals": "Sn at 2.09 Å (6 O), Sn at 2.22 Å (6 O), Sn at 2.45 Å (6 O)", "atoms_within_3.5_Å_of_the_moving_O_xyz": "O 0.00 0.00 0.00; Sn 0.83 1.75 0.78; Sn 1.69 -1.43 -0.15; Sn -1.32 -1.28 1.63; O 0.82 -1.77 1.71; O 2.52 0.44 0.67; O 1.15 2.02 -1.26; Sn -0.17 0.93 -2.52; O -1.61 -2.22 -0.09; O -1.79 1.77 -1.53; O -0.83 2.90 0.75; O 0.86 -2.56 -1.60; O 1.10 0.93 2.88", "imaginary_wavenumber_cm⁻¹": 109}, "end": {"metals_about_the_emptied_site": "Sn3"}, "end_over_the_start_eV": {"r²SCAN": 0.78, "HSE06": 0.7, "DD-PBE0": 0.7, "HISS": 0.63}, "barrier_eV": {"r²SCAN": 1.09, "HSE06": 1.09, "DD-PBE0": 1.09, "HISS": 1.13, "HSE06, relaxed": 1.09}, "barrier's_range_across_methods": {"eV": 0.04, "percent_of_their_mean": 4}, "zero-point_change_eV": -0.01, "rates": {"100 °C": {"prefactor_THz": 1.8, "log10_of_the_rate_per_second": {"r²SCAN": -2.4, "HSE06": -2.4, "DD-PBE0": -2.5, "HISS": -3.0, "HSE06, relaxed": -2.5}, "range_in_decades": 0.6}, "250 °C": {"prefactor_THz": 1.8, "log10_of_the_rate_per_second": {"r²SCAN": 1.8, "HSE06": 1.8, "DD-PBE0": 1.7, "HISS": 1.4, "HSE06, relaxed": 1.7}, "range_in_decades": 0.4}, "400 °C": {"prefactor_THz": 1.8, "log10_of_the_rate_per_second": {"r²SCAN": 4.1, "HSE06": 4.1, "DD-PBE0": 4.1, "HISS": 3.8, "HSE06, relaxed": 4.1}, "range_in_decades": 0.3}}, "notes": ["At the end, relaxing in HSE06 led to another structure, with a move of 0.9 Å, so that has no value."]}, {"hop": "the vacancy moves", "saddles_on_the_way": 2, "at_the_highest": "a rearrangement on the way", "film's_change": {"furthest_move": "O by 3.01 Å", "move_over_0.5_Å": "12 O and 5 Sn", "bonds_broken": "7 Sn–O", "bonds_made": "8 Sn–O"}, "saddle": {"its_unstable_mode_moves_most": "O", "moving_O's_metals": "Sn at 2.03 Å (6 O), Sn at 2.09 Å (6 O)", "atoms_within_3.5_Å_of_the_moving_O_xyz": "O 0.00 0.00 0.00; Sn -0.58 -1.31 1.44; Sn 0.05 -1.23 -1.69; O -1.23 -2.21 -0.30; Sn -1.95 1.55 -1.03; O -1.17 0.29 -2.41; O 1.76 -0.11 -2.13; O 0.31 1.56 2.34; O -0.79 2.95 0.22; O 2.86 0.11 1.18; O 1.12 -1.29 2.64; Sn 3.03 0.56 -0.74; O -2.82 -0.95 1.41", "imaginary_wavenumber_cm⁻¹": 105}, "end": {"metals_about_the_emptied_site": "Sn3"}, "end_over_the_start_eV": {"r²SCAN": -0.12, "HSE06": -0.22, "DD-PBE0": -0.23, "HISS": -0.32}, "barrier_eV": {"r²SCAN": 1.24, "HSE06": 1.22, "DD-PBE0": 1.23, "HISS": 1.31, "HSE06, relaxed": 1.17}, "barrier's_range_across_methods": {"eV": 0.15, "percent_of_their_mean": 12}, "zero-point_change_eV": -0.02, "other_saddles_that_slow_it": [{"over_r²SCAN's_highest_eV": {"r²SCAN": -0.11, "HSE06": -0.13, "DD-PBE0": -0.14, "HISS": -0.19}, "imaginary_wavenumber_cm⁻¹": 42, "zero-point_change_eV": -0.02, "prefactor_THz": {"100 °C": 38.0, "250 °C": 39.0, "400 °C": 39.0}}], "rates": {"100 °C": {"prefactor_THz": 63.0, "log10_of_the_rate_per_second": {"r²SCAN": -3.0, "HSE06": -2.7, "DD-PBE0": -2.8, "HISS": -3.9, "HSE06, relaxed": -2.0}, "range_in_decades": 2.0}, "250 °C": {"prefactor_THz": 63.0, "log10_of_the_rate_per_second": {"r²SCAN": 1.8, "HSE06": 2.0, "DD-PBE0": 1.9, "HISS": 1.2, "HSE06, relaxed": 2.5}, "range_in_decades": 1.4}, "400 °C": {"prefactor_THz": 64.0, "log10_of_the_rate_per_second": {"r²SCAN": 4.4, "HSE06": 4.6, "DD-PBE0": 4.6, "HISS": 4.0, "HSE06, relaxed": 5.0}, "range_in_decades": 1.0}}, "notes": ["At the end, relaxing in HSE06 led to another structure, with a move of 0.8 Å, so that has no value.", "Its rates count the other saddle given too, while the barrier and the prefactor beside them are those of r²SCAN's highest alone. A height over it is from single points at both saddles, as the search left them, with spin tested only at a narrow gap. Relaxed HSE06 takes HSE06's."]}]}, {"charge": "0", "start": {"vacant_O_site_in_the_perfect_film": {"its_metals_(and_how_many_O_each_has)": "Sn at 2.00 Å (6 O), Sn at 2.05 Å (6 O), Sn at 2.16 Å (6 O)", "Bader_charge_e": -1.27, "electron's_potential_energy_over_the_mean_at_O_eV": 0.09}, "trapped_electrons": {"of_the_highest_filled_level": "Sn with 4 O has 29% (and gains 0.98 e)"}}, "search": "13 relaxations at neighbouring places, 7 NEBs and 9 saddles", "ionising": "It can give electrons to the conduction band. In r²SCAN the lowest such way found has its top 0.07 eV over the start. That is only an upper bound, and has no rate, since the band lies well over its true edge at this k-point. That way is lower than any hop that was found at this charge, so in r²SCAN it would probably ionise first.", "hops": [{"hop": "the vacancy moves", "saddles_on_the_way": 1, "film's_change": {"furthest_move": "O by 2.20 Å", "move_over_0.5_Å": "13 O and 5 Sn", "bonds_broken": "10 Sn–O", "bonds_made": "5 Sn–O"}, "saddle": {"its_unstable_mode_moves_most": "O", "moving_O's_metals": "Sn at 1.95 Å (6 O), Sn at 1.95 Å (4 O)", "atoms_within_3.5_Å_of_the_moving_O_xyz": "O 0.00 0.00 0.00; Sn 0.51 1.87 0.15; Sn -1.24 -1.50 0.17; O 0.00 -2.38 -1.36; O 0.99 1.53 2.08; O 2.41 1.61 -0.42; O -1.38 2.57 0.50; Sn -0.22 0.15 2.97; O -2.87 -0.22 0.92; O -0.03 2.65 -1.68; Sn 0.08 -1.47 -3.11; O -2.75 -1.69 -1.24", "imaginary_wavenumber_cm⁻¹": 174}, "end": {"trapped_electrons": {"of_the_highest_filled_level": "Sn with 4 O has 21% (and gains 0.73 e), Sn with 5 O has 11% (and gains 0.39 e)", "closest_of_those_metals": "Sn–Sn at 3.07 Å, against 3.70 in the perfect film"}, "metals_about_the_emptied_site": "Sn3"}, "end_over_the_start_eV": {"r²SCAN": 1.57, "HSE06": 1.34, "DD-PBE0": 1.33, "HISS": 1.2, "HSE06, relaxed": 1.34}, "barrier_eV": {"r²SCAN": 2.6, "HSE06": 2.43, "DD-PBE0": 2.42, "HISS": 2.36, "HSE06, relaxed": 2.43}, "barrier's_range_across_methods": {"eV": 0.25, "percent_of_their_mean": 10}, "zero-point_change_eV": 0.03, "rates": {"100 °C": {"prefactor_THz": 6.6, "log10_of_the_rate_per_second": {"r²SCAN": -22.3, "HSE06": -19.9, "DD-PBE0": -19.9, "HISS": -19.0, "HSE06, relaxed": -20.0}, "range_in_decades": 3.3}, "250 °C": {"prefactor_THz": 8.9, "log10_of_the_rate_per_second": {"r²SCAN": -12.1, "HSE06": -10.4, "DD-PBE0": -10.4, "HISS": -9.8, "HSE06, relaxed": -10.4}, "range_in_decades": 2.4}, "400 °C": {"prefactor_THz": 10.0, "log10_of_the_rate_per_second": {"r²SCAN": -6.5, "HSE06": -5.2, "DD-PBE0": -5.1, "HISS": -4.6, "HSE06, relaxed": -5.2}, "range_in_decades": 1.8}}}], "notes": ["The search went on past any minimum in which its electrons stayed on the same two metals, or in the same lone pair of a Sn, Sb or Ge, and counted that as its own site."]}], "note_on_the_runs": "A run of rough relaxations has up to four, with the time of all and the steps of the longest.", "run_times": ["rough r²SCAN relaxations of a search, in our DFT code, 7 runs (155 atoms): 152 to 1,598 s each on 4 vCPUs (AMD EPYC, Intel Xeon).", "rough r²SCAN bands, with their saddles and descents, in our DFT code, 21 runs (155 atoms): 165 to 3,785 s each on 4 vCPUs (AMD EPYC, Intel Xeon).", "r²SCAN saddle search and single point, in our DFT code, 5 runs (155 atoms): 236 to 782 s each on 8 vCPUs (AMD EPYC, AMD EPYC 9755, Intel Xeon).", "single points in HSE06, DD-PBE0, HISS, with the search for lower states, in our DFT code, 8 runs (155 atoms): 34 to 94 s each on one H100.", "HSE06 saddle search and single point, in our DFT code, 4 runs (155 atoms): 27 to 43 s each on one H100.", "r²SCAN relaxation and single point, in our DFT code, 4 runs (155 atoms): 180 to 480 s each on 8 vCPUs (AMD EPYC 9755, Intel Xeon).", "HSE06 relaxation and single point, in our DFT code, 4 runs (155 atoms): 21 to 31 s each on one H100.", "the whole cell's rough r²SCAN force constants, by finite differences, in our DFT code, 7 runs (155 atoms): 132 to 192 s each on one H100.", "single points in r²SCAN, HSE06, DD-PBE0, HISS, with the search for lower states, in our DFT code, 2 runs (155 atoms): 36 to 37 s each on one H100."]}